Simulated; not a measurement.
{"formula": "Mn3S4", "space_group": "P-1", "property": "magnetic ground state among collinear orders", "method": {"name": "r²SCAN", "program": "dft", "known_error": "On metals of V to Ni other than oxides and halides in our tests, it told rightly whether a magnet has a net moment or is an antiferromagnet in 82 of 96, made strong magnets' net moments 14% too large on average, and gave moments to 13 of 22 that have no magnetic order. Its competing phases and elements may have used any of our builds. Put on one zero, their energies agreed within 0.13 meV per atom in nine of ten, but about one magnetic run in fifty ended in another state."}, "notes": ["The moments are spins alone, and a site's is that within a sphere whose radius is about 0.4 of its atom's shortest bond.", "A label such as Mn1 counts that element's sites, in the structure's order.", "Plain r²SCAN's moments in the antiferromagnetic metals that we tested were about right where the measured ones are large, but 1 to 2 μB too high where those are about 2 μB or less. Plain r²SCAN also gives moments, small or large, to many metals that have no magnetic order.", "r²SCAN's large moments on Mn made several metals' volumes over 5% too large in our tests."], "caution": "Some of these results are doubtful; see the notes after them.", "values": {"magnetic_order": "antiferromagnetic", "kind_of_order_is_decided_in_this_method": true, "net_moment_μB_per_formula_unit": 0.0, "site_moments_μB": {"Mn1": [3.68, -3.68], "Mn2": [4.04, -4.04], "Mn3": [3.6, -3.6], "S1": [0.05, -0.05], "S2": [0.03, -0.03], "S3": [0.04, -0.04], "S4": [0.05, -0.05]}, "list_of_orders_from_another_structure_or_filling": [{"order": "the ground state's order (spins opposed in 2/3 of the Mn–Mn pairs at 3.27 Å, all at 3.41 Å, 1/3 at 4.43 Å and 2/3 at 4.90 Å)", "energy_meV_per_magnetic_atom": -2.3}, {"order": "spins opposed in 2/3 of the Mn–Mn pairs at 3.27 Å, 2/3 at 3.41 Å, none at 4.43 Å and 2/3 at 4.90 Å", "energy_meV_per_magnetic_atom": -1.2}, {"order": "spins opposed in 2/3 of the Mn–Mn pairs at 3.27 Å, half at 3.41 Å, half at 4.43 Å and 1/3 at 4.90 Å", "energy_meV_per_magnetic_atom": -0.3}, {"order": "parallel spins", "energy_meV_per_magnetic_atom": 0}]}, "structure": {"cell": {"a": 3.779, "b": 9.234, "c": 9.318, "alpha": 61.44, "beta": 88, "gamma": 89.21}, "sites": [["Mn", "2i", 0.2227, 0.472, 0.1548], ["Mn", "2i", 0.2345, 0.6519, 0.3847], ["Mn", "2i", 0.2358, 0.8692, 0.9814], ["S", "2i", 0.153, 0.3319, 0.8287], ["S", "2i", 0.2784, 0.359, 0.4438], ["S", "2i", 0.2838, 0.9605, 0.1762], ["S", "2i", 0.2864, 0.6801, 0.8716]], "relaxed_in": "r²SCAN", "starting_structure": "a guess, made by putting other elements into another crystal's structure, and relaxing or resizing it with learned potentials"}, "ground_state": {"method": "r²SCAN", "program": "dft", "energy_above_hull_meV_per_atom": 76}, "notes_on_the_results": {"notes": ["By their coarse meshes of k-points, the list's energies can be several meV off.", "The runs in the list of orders had another structure, spin state or filling of the orbitals than the ground state, so their energies don't measure the coupling of its spins.", "The crystal's relaxation began in space group P6_3/m with 14 atoms in the primitive cell, and didn't keep that symmetry.", "Another structure of this formula, one built by analogy with a form of V₃S₄, in space group P-1 too but 10% smaller in volume, lies 54 meV per atom below the crystal.", "Spins are opposed in all of the Mn2–Mn2 pairs at 3.12 Å and in all of the Mn3–Mn3 pairs at 3.13 Å.", "This is the lowest state found from 13 collinear starts. The list's distances and energies, per Mn, are from rougher runs with fewer k-points, on the structure to which parallel spins first relaxed. With the two compared states relaxed and with the full k-points, this state lies 55 meV per Mn below parallel spins. The list leaves out further states, from +6.4 up.", "This order ends lower than in the list, after a relaxation that strains the crystal by up to 4.3% and shifts atoms by up to 0.36 Å.", "Parallel spins gain 23 meV per Mn by a distortion that changes the crystal's symmetry, to which an opposed order led, and the comparison allows for that.", "The ground state's bands, in r²SCAN, touch or overlap only slightly, and that functional can close a real gap."]}}